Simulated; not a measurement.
{"material": "I4₁md NbAs(101) on R-3 TiNb₃O₆(10-11)", "family": "metals on semiconductors and insulators", "design": {"substrate": "TiNb3O6", "film": "NbAs", "fit": 1}, "method": "One abrupt interface between two stoichiometric slabs in vacuum, at 0 K, with the film strained to the substrate. Indices are on the axes of each space group's standard setting. Each crystal was relaxed beforehand in r²SCAN+rVV10 in VASP. The learned potential PET-MAD ranked its faces and endings, and with D3 chose the arrangement, and but for magnetic metals and some other magnets set the film's thinning and inner displacements and each slab's far face, which DFT holds as they are. r²SCAN+rVV10 in our DFT code (PAW, 480 eV, dipole correction) relaxed up to 6 Å on each side of the interface, and the same atoms of each slab alone, for up to three pairs of endings. The values are those of the pair with the highest work of separation less the cost of its two cuts, which is the potential's less what the bare slabs gain in DFT. Band edges are those of the unstrained bulk crystals in HSE06, plus any spin–orbit shift from r²SCAN in VASP, lined up by the atoms' potentials in each slab's middle, and followed to the interface along any field there.", "check_against_measurements": {"summary": "The barriers were compared with published measurements on 249 pairs, whatever face was measured and with a pair's two barriers related by its measured gap, and were 0.45 eV off for electrons and 0.53 for holes (root mean square), with the largest misses on wide gaps. Their differences between two substrates under one metal beat predicting none, though for electrons only narrowly without the gaps of over 5 eV, but those between two metals on one substrate didn't: they were 0.44 eV off against 0.38, though 70% of those measured at 0.2 eV or more had the right sign. The works were compared with those of 62 pairs, mostly from liquid drops on ceramics or glass and then raised by 28% (the median by which the solid metals' calculated surface energies exceed their liquids' measured surface tensions), and were 0.76 J/m² too high on average, most of all on nitrides, SiC and diamond, and their differences were worse than predicting none (1.04 against 0.54 J/m²). The dipole is unchecked. Where two metals' barriers were calculated to differ by 0.65 eV or more, the measured difference was typically a third of that, so a ranking of metals is the calculation's, and may not hold in real contacts. The 25 electron barriers that were calculated at 0.6 eV or less, with 1.5 eV or more for holes, were 0.5 eV too low on average. About a fifth of the library was added after this comparison: most of its magnets, ordered alloys and semimetals, every crystal of over 24 atoms, and those with Pr, Nd or a noble gas. Eleven electron barriers with those metals, seven of them Cr's, were then 0.77 eV off, or 0.43 without Cr on BN, which was 2.2 eV too low. Three more were stopped unfinished.", "properties": {"electron barrier": {"bar": "missed, with an error in a change of substrate of 0.63 eV, against a bar of 0.40 and 1.31 for predicting no change", "least_change_taken_as_resolved": "0.65 eV"}, "hole barrier": {"bar": "missed, with an error in a change of substrate of 0.80 eV, against a bar of 0.40 and 1.71 for predicting no change", "least_change_taken_as_resolved": "0.8 eV"}}, "failed": {"a barrier's change between two metals on one substrate": "an error of 0.44 eV, against a bar of 0.40 and 0.38 for predicting no change", "work of separation": "an error in a change of 1.04 J/m², against a bar of 0.45 and 0.54 for predicting no change"}}, "known_limit": "Against measurements of liquid metals on crystals with a gap, this method's works of separation did worse than predicting no change. They are those of ideal, clean faces, and can be many times the measured ones, above all on diamond, SiC and nitrides.", "warnings": ["Nothing tests how far the two crystals would react in time, or whether this interface could be grown. Other faces, endings or oxygen contents can give very different values."], "substrate": {"formula": "TiNb3O6", "space_group": "R-3", "lattice_lengths_A": [7.904, 7.904, 14.392], "face": "(10-11)", "cells_in_the_ending": 1, "outer_planes_before_relaxing": "O, O at 0.5 Å, TiNbO at 0.9 Å, O₂ at 1.5 Å", "on_the_relaxed_bare_face": "each element's outermost atom lies at a depth of 0.0 Å for O, 0.8 Å for Nb and 1.2 Å for Ti", "hse06_gap_eV": 1.35, "r2scan_rvv10_gap_without_spin_orbit_coupling_eV": 0.72, "spin_orbit_coupling_included": true, "bare_ionisation_energy_eV": 4.94, "bare_electron_affinity_eV": 3.59}, "film": {"formula": "NbAs", "space_group": "I4_1md", "lattice_lengths_A": [3.454, 3.454, 11.718], "face": "(101)", "cells_in_the_ending": 1, "outer_planes_before_relaxing": "As, Nb at 0.6 Å, Nb at 1.4 Å, As at 2.5 Å", "on_the_relaxed_bare_face": "each element's outermost atom lies at a depth of 0.0 Å for As and 0.6 Å for Nb", "note": "The lattice lengths are the unstrained crystal's, and the bare levels the strained film's.", "bare_work_function_eV": 4.55}, "fit": "2 cells of NbAs(101) on 1 of TiNb₃O₆(10-11), with [010] along [1-10-1], in 42.0 Å² and 112 atoms; the film is strained by +4.3% and −4.6% in the plane and +0.8% along its normal", "values": {"electron_barrier_eV": 0.6, "hole_barrier_eV": 0.75, "work_of_separation_J_per_m2": 1.7, "shortest_distance_across_A": 1.98, "interface_dipole_eV": 0.36}, "standard_errors": {}, "definitions": {"electron_barrier_eV": "The substrate's conduction edge less the Fermi level.", "hole_barrier_eV": "The Fermi level less the substrate's valence edge.", "work_of_separation_J_per_m2": "The energy to part the interface into two relaxed slabs, with the film still strained.", "shortest_distance_across_A": "The shortest distance between an atom of the substrate and one of the film.", "interface_dipole_eV": "How far joining raises the film's levels against the substrate's, from where a common vacuum level puts them."}, "search": ["the learned potential PET-MAD, with D3's dispersion, relaxed 64 placings of 2 pairs of endings, and has a work of separation of 1.94 J/m² for this one", "TiNb₃O₆ ends, before relaxing and in one cell of its face, in O, O at 0.5 Å, TiNbO at 0.9 Å, O₂ at 1.5 Å", "NbAs ends, before relaxing and in one cell of its face, in As, Nb at 0.6 Å, Nb at 1.4 Å, As at 2.5 Å"], "other_endings": ["in the same DFT with NbAs ending in As, As at 0.8 Å, Nb at 1.4 Å, Nb at 2.2 Å, which ranks 1.05 J/m² behind: electron barrier 0.95 eV, hole barrier 0.40 eV, dipole +0.93 eV and work of separation 0.95 J/m², with a bare work function of 5.46 eV for NbAs and As–Ti nearest across (its joined cell's furthest atom, of O, moved 0.16 Å)"], "bonding": "shortest distance across 1.98 Å (Nb–O, the film's atom first); contacts within 1.17 times their covalent radii and 0.7 Å of both atoms' shortest: Nb–O 4.8 per nm² at 1.98–2.11 Å, As–Ti 2.4 per nm² at 2.59 Å, Nb–Nb 2.4 per nm² at 3.60 Å", "structure": {"cell_A": [[6.621, 0.0, 0.0], [1.904, 6.342, 0.0], [0.0, 0.0, 51.2]], "symbols": "O O Nb Ti O O O Nb Nb O O Nb Nb O O O Ti Nb O O O O Nb Ti O O O Nb Nb O O Nb Nb O O O Ti Nb O O O O Nb Ti O O O Nb Nb O O Nb Nb O O O Ti Nb O O O O Nb Ti O O O Nb Nb O O Nb Nb O O O Ti Nb O O As Nb Nb As As Nb Nb As As Nb Nb As As Nb Nb As As Nb Nb As As Nb Nb As As Nb Nb As As Nb Nb As", "substrate_atoms": 80, "positions_from_the_learned_potential_A": [[1.63, 0.92, 6.78], [4.37, 2.26, 7.22], [2.3, 2.57, 7.54], [5.23, 3.79, 7.98], [7.02, 3.34, 7.78], [3.22, 4.38, 8.15], [5.48, 5.67, 8.25], [1.66, 0.12, 8.55], [4.21, 1.13, 9.0], [6.37, 0.59, 9.14], [5.06, 3.03, 9.69], [7.21, 2.46, 9.74], [3.05, 3.52, 10.13], [7.78, 4.29, 10.44], [3.46, 5.62, 10.62], [4.44, 0.36, 10.94], [8.09, 6.03, 11.07], [2.52, 1.01, 11.18], [0.47, 1.51, 11.56], [3.21, 2.82, 12.03], [8.21, 5.67, 12.91], [2.44, 0.65, 13.38], [0.38, 1.14, 13.73], [3.35, 2.49, 13.87], [5.1, 1.82, 13.96], [1.32, 2.89, 14.31], [3.63, 4.23, 14.5], [1.69, 5.0, 14.83], [4.24, 6.04, 15.21], [6.37, 5.48, 15.35], [3.15, 1.6, 15.77], [5.28, 1.04, 15.9], [1.2, 2.08, 16.29], [5.89, 2.85, 16.62], [1.57, 4.19, 16.8], [4.42, 5.26, 17.16], [6.17, 4.59, 17.25], [2.51, 5.94, 17.39], [5.18, 0.09, 17.74], [1.31, 1.41, 18.21], [6.31, 4.26, 19.09], [2.44, 5.58, 19.56], [7.0, 6.07, 19.91], [1.44, 1.07, 20.05], [3.19, 0.41, 20.14], [6.04, 1.48, 20.49], [1.72, 2.82, 20.68], [6.41, 3.59, 21.01], [2.33, 4.62, 21.39], [4.46, 4.07, 21.53], [1.25, 0.18, 21.95], [5.28, 5.96, 22.09], [5.92, 0.66, 22.47], [3.99, 1.43, 22.8], [6.29, 2.77, 22.99], [2.52, 3.84, 23.34], [4.27, 3.18, 23.43], [7.23, 4.52, 23.57], [5.18, 5.01, 23.92], [7.93, 6.33, 24.39], [4.4, 2.84, 25.27], [7.15, 4.15, 25.74], [5.09, 4.66, 26.09], [8.06, 6.0, 26.23], [3.18, 5.31, 26.33], [4.13, 0.08, 26.65], [6.42, 1.4, 26.88], [4.5, 2.2, 27.21], [7.04, 3.21, 27.58], [2.57, 2.69, 27.75], [7.87, 5.1, 28.12], [3.38, 4.58, 28.29], [5.91, 5.58, 28.6], [2.11, 0.05, 28.93], [4.37, 1.35, 29.16], [7.26, 2.45, 29.49], [2.39, 1.79, 29.67], [5.34, 3.07, 29.84], [3.27, 3.77, 30.26], [6.19, 4.84, 30.42], [4.33, 0.32, 44.42], [4.59, 5.25, 43.02], [1.22, 1.55, 42.24], [2.91, 3.56, 41.84], [2.86, 0.14, 40.85], [4.58, 4.08, 39.81], [1.2, 0.63, 38.94], [2.9, 2.59, 38.41], [4.72, 5.48, 37.56], [4.56, 3.08, 36.45], [3.09, 5.97, 35.64], [2.87, 1.58, 35.07], [4.64, 4.44, 34.2], [1.18, 2.12, 33.14], [3.03, 4.69, 32.11], [2.75, 0.55, 31.9], [1.02, 0.32, 44.42], [7.9, 5.25, 43.02], [4.53, 1.55, 42.24], [6.22, 3.56, 41.84], [6.17, 0.14, 40.85], [1.27, 4.08, 39.81], [4.51, 0.63, 38.94], [6.21, 2.59, 38.41], [8.04, 5.48, 37.56], [1.26, 3.08, 36.45], [6.38, 5.95, 35.59], [6.18, 1.58, 35.1], [1.46, 4.49, 34.25], [4.57, 2.01, 33.12], [6.38, 4.95, 32.37], [6.23, 0.51, 31.81]], "relaxed_positions_A": [[1.63, 0.92, 6.78], [4.37, 2.26, 7.22], [2.3, 2.57, 7.54], [5.23, 3.79, 7.98], [7.02, 3.34, 7.78], [3.22, 4.38, 8.15], [5.48, 5.67, 8.25], [1.66, 0.12, 8.55], [4.21, 1.13, 9.0], [6.37, 0.59, 9.14], [5.06, 3.03, 9.69], [7.21, 2.46, 9.74], [3.05, 3.52, 10.13], [7.78, 4.29, 10.44], [3.46, 5.62, 10.62], [4.44, 0.36, 10.94], [8.09, 6.03, 11.07], [2.52, 1.01, 11.18], [0.47, 1.51, 11.56], [3.21, 2.82, 12.03], [8.21, 5.67, 12.91], [2.44, 0.65, 13.38], [0.38, 1.14, 13.73], [3.35, 2.49, 13.87], [5.1, 1.82, 13.96], [1.32, 2.89, 14.31], [3.63, 4.23, 14.5], [1.69, 5.0, 14.83], [4.24, 6.04, 15.21], [6.37, 5.48, 15.35], [3.15, 1.6, 15.77], [5.28, 1.04, 15.9], [1.2, 2.08, 16.29], [5.89, 2.85, 16.62], [1.57, 4.19, 16.8], [4.42, 5.26, 17.16], [6.17, 4.59, 17.25], [2.51, 5.94, 17.39], [5.18, 0.09, 17.74], [1.31, 1.41, 18.21], [6.31, 4.26, 19.09], [2.44, 5.58, 19.56], [7.0, 6.07, 19.91], [1.44, 1.07, 20.05], [3.19, 0.41, 20.14], [6.04, 1.48, 20.49], [1.72, 2.82, 20.68], [6.41, 3.59, 21.01], [2.33, 4.62, 21.39], [4.46, 4.07, 21.53], [1.25, 0.18, 21.95], [5.28, 5.96, 22.09], [5.92, 0.66, 22.47], [3.99, 1.43, 22.8], [6.29, 2.77, 22.99], [2.52, 3.84, 23.34], [4.27, 3.18, 23.43], [7.23, 4.52, 23.57], [5.18, 5.01, 23.92], [7.93, 6.33, 24.39], [4.4, 2.84, 25.27], [7.15, 4.16, 25.74], [5.1, 4.66, 26.08], [8.07, 6.01, 26.23], [3.2, 5.35, 26.31], [4.14, 0.09, 26.64], [6.43, 1.41, 26.87], [4.51, 2.2, 27.21], [7.04, 3.22, 27.59], [2.56, 2.69, 27.75], [7.87, 5.12, 28.1], [3.37, 4.57, 28.27], [5.92, 5.61, 28.6], [2.08, 0.05, 28.92], [4.37, 1.38, 29.17], [7.24, 2.45, 29.51], [2.36, 1.75, 29.62], [5.32, 3.11, 29.83], [3.29, 3.78, 30.23], [6.2, 4.87, 30.4], [4.33, 0.3, 44.46], [4.59, 5.23, 43.06], [1.22, 1.54, 42.28], [2.91, 3.54, 41.88], [2.86, 0.12, 40.89], [4.58, 4.06, 39.84], [1.2, 0.61, 38.98], [2.9, 2.57, 38.45], [4.72, 5.46, 37.59], [4.55, 3.06, 36.49], [3.08, 5.94, 35.65], [2.88, 1.56, 35.12], [4.66, 4.44, 34.24], [1.18, 2.06, 33.21], [3.1, 4.68, 32.13], [2.77, 0.57, 31.9], [1.02, 0.3, 44.46], [7.9, 5.23, 43.06], [4.53, 1.54, 42.28], [6.22, 3.54, 41.88], [6.17, 0.12, 40.89], [1.27, 4.06, 39.84], [4.51, 0.61, 38.98], [6.21, 2.57, 38.45], [8.03, 5.46, 37.59], [1.25, 3.06, 36.48], [6.38, 5.92, 35.62], [6.18, 1.56, 35.16], [1.44, 4.47, 34.23], [4.58, 1.99, 33.17], [6.34, 4.88, 32.38], [6.22, 0.46, 31.88]], "largest_force_eV_per_A": 0.041}, "run_times": ["structure search with the learned potential PET-MAD and D3 (112 atoms): 263 s on 16 vCPUs (AMD EPYC).", "r²SCAN+rVV10 potentials and edges of a bulk crystal in our DFT code (20 atoms): 7 s on 16 vCPUs (AMD EPYC).", "HSE06 band edges of a bulk crystal in our DFT code (20 atoms): 40 s on 60 vCPUs (AMD EPYC).", "r²SCAN+rVV10 relaxation of a slab in our DFT code, 5 runs (32 to 112 atoms): 79 to 646 s each on 16 vCPUs (AMD EPYC, Intel Xeon).", "r²SCAN+rVV10 single point of a slab in our DFT code, 5 runs (32 to 112 atoms): 39 to 534 s each on 16 vCPUs (AMD EPYC, Intel Xeon)."]}